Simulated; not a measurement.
{"series": "Diffusion of Cl along the Σ5 (310)[001] symmetric tilt boundary of metals", "what_changes": "the host", "about": "These values are gathered from the members' own records, and the series may have further members that aren't given here. A pair of members is compared in the methods that have both. The methods disagree on it if two put it in opposite orders, each by more than any stated margin, and it's otherwise too close to tell if one is within that margin. Signs are counted likewise. A percentage is null where the mean size is within the margin. Agreement between methods doesn't show that they're right.", "quantities": [{"quantity": "activation energy in the easiest direction, in eV", "methods_and_checks": ["r²SCAN forms and saddles in the DFT code, from a learned potential's search, with the other methods as single points on those structures, scaled to their own lattices. They're at 0 K, with one defect in a small periodic cell. Each activation energy counts from the lowest state in its own cell, so a boundary that binds the mover can have a higher one than the crystal and still carry more. H, B, C, N and O were made to travel only as interstitials. This sort missed its lab check, of activation energies in metals. Differences between guests in one metal were off by 0.41 eV, or 148% of their measured size. Differences between metals' self-diffusion were off by 0.50 eV, or 54% of their measured size. Most guests' measurements are of the triple product, which includes segregation, and were compared with the route's top over the guest in the perfect crystal. The median of three of our higher-energy boundaries stood for a polycrystal. Each was taken in its easiest direction, though a real polycrystal needs the harder ones too."], "members": [{"member": "Cu (fcc)", "r²SCAN": 1.0, "PBEsol": 0.87, "RPBE": 0.93}, {"member": "Mo (bcc)", "r²SCAN": 1.18, "PBEsol": 0.99, "RPBE": 1.07}, {"member": "Rh (fcc)", "note": "For Cl as an interstitial, or on a site beside an interstitial Rh atom, at the boundary: its highest hop along [001] moves 5 atoms at once, by 7.3 Å in all, in a cell only 9.7 Å wide, so its barrier may depend on that width.", "r²SCAN": 1.33, "PBEsol": 1.37, "RPBE": 1.24}, {"member": "Ag (fcc)", "r²SCAN": 0.63, "PBEsol": 0.67, "RPBE": 0.61}, {"member": "W (bcc)", "r²SCAN": 1.48, "PBEsol": 1.3, "RPBE": 1.44}, {"member": "Ir (fcc)", "r²SCAN": 2.17, "PBEsol": 2.06, "RPBE": 1.98}, {"member": "Au (fcc)", "note": "For Cl in place of Au, with one Au vacancy, at the boundary: in this narrow cell it can travel through its periodic image, by a closed row of displaced atoms or by leaving a part of itself behind, which is no lone defect's route. Such forms, and the hops whose proposed paths do so, were set aside. For Cl in place of Au, with one Au vacancy, at the boundary: at its highest point along [001] the two sides have sheared by 0.4 Å, which one defect couldn't do to a wide boundary, so that barrier may depend on the cell's width. For Cl in place of Au, with one Au vacancy, at the boundary: its highest hop along [001] moves 3 atoms at once, by 6.9 Å in all, in a cell only 7.7 Å wide, so its barrier may depend on that width.", "r²SCAN": 0.75, "PBEsol": 0.85, "RPBE": 0.61}], "agreement": {"margin": 0.05, "all methods": {"on_each_member's_sign": {"agree": 7, "disagree": 0}, "on_each_pair's_order": {"agree": 18, "disagree": 1, "too_close_to_tell": 2}}, "PBEsol against r²SCAN": {"on_each_member's_sign": {"agree": 7, "disagree": 0}, "on_each_pair's_order": {"agree": 19, "disagree": 1, "too_close_to_tell": 1}, "mean_difference": -0.0614, "mean_absolute_difference_as_percent_of_the_mean_size": 9.3, "mean_absolute_difference_in_changes_between_members_as_percent_of_their_mean_size": 23.1}, "RPBE against r²SCAN": {"on_each_member's_sign": {"agree": 7, "disagree": 0}, "on_each_pair's_order": {"agree": 20, "disagree": 0, "too_close_to_tell": 1}, "mean_difference": -0.0943, "mean_absolute_difference_as_percent_of_the_mean_size": 7.7, "mean_absolute_difference_in_changes_between_members_as_percent_of_their_mean_size": 11.7}}}, {"quantity": "segregation energy of the lowest state, in eV (negative where it's bound)", "methods_and_checks": ["r²SCAN forms and saddles in the DFT code, from a learned potential's search, with the other methods as single points on those structures, scaled to their own lattices. They're at 0 K, with one defect in a small periodic cell. Each activation energy counts from the lowest state in its own cell, so a boundary that binds the mover can have a higher one than the crystal and still carry more. H, B, C, N and O were made to travel only as interstitials. This sort missed its lab check, of activation energies in metals. Differences between guests in one metal were off by 0.41 eV, or 148% of their measured size. Differences between metals' self-diffusion were off by 0.50 eV, or 54% of their measured size. Most guests' measurements are of the triple product, which includes segregation, and were compared with the route's top over the guest in the perfect crystal. The median of three of our higher-energy boundaries stood for a polycrystal. Each was taken in its easiest direction, though a real polycrystal needs the harder ones too."], "members": [{"member": "Cu (fcc)", "r²SCAN": -1.31, "PBEsol": -1.1, "RPBE": -1.15}, {"member": "Mo (bcc)", "r²SCAN": -1.8, "PBEsol": -1.55, "RPBE": -1.55}, {"member": "Rh (fcc)", "note": "For Cl as an interstitial, or on a site beside an interstitial Rh atom, at the boundary: its highest hop along [001] moves 5 atoms at once, by 7.3 Å in all, in a cell only 9.7 Å wide, so its barrier may depend on that width.", "r²SCAN": -1.6, "PBEsol": -1.53, "RPBE": -1.45}, {"member": "Ag (fcc)", "r²SCAN": -0.65, "PBEsol": -0.67, "RPBE": -0.63}, {"member": "W (bcc)", "r²SCAN": -2.34, "PBEsol": -2.03, "RPBE": -2.06}, {"member": "Ir (fcc)", "r²SCAN": -2.12, "PBEsol": -2.13, "RPBE": -2.03}, {"member": "Au (fcc)", "note": "For Cl in place of Au, with one Au vacancy, at the boundary: in this narrow cell it can travel through its periodic image, by a closed row of displaced atoms or by leaving a part of itself behind, which is no lone defect's route. Such forms, and the hops whose proposed paths do so, were set aside. For Cl in place of Au, with one Au vacancy, at the boundary: at its highest point along [001] the two sides have sheared by 0.4 Å, which one defect couldn't do to a wide boundary, so that barrier may depend on the cell's width. For Cl in place of Au, with one Au vacancy, at the boundary: its highest hop along [001] moves 3 atoms at once, by 6.9 Å in all, in a cell only 7.7 Å wide, so its barrier may depend on that width.", "r²SCAN": -0.69, "PBEsol": -0.93, "RPBE": -0.58}], "agreement": {"margin": 0.05, "all methods": {"on_each_member's_sign": {"agree": 7, "disagree": 0}, "on_each_pair's_order": {"agree": 18, "disagree": 1, "too_close_to_tell": 2}}, "PBEsol against r²SCAN": {"on_each_member's_sign": {"agree": 7, "disagree": 0}, "on_each_pair's_order": {"agree": 18, "disagree": 1, "too_close_to_tell": 2}, "mean_difference": 0.0814, "mean_absolute_difference_as_percent_of_the_mean_size": 10.6, "mean_absolute_difference_in_changes_between_members_as_percent_of_their_mean_size": 28.6}, "RPBE against r²SCAN": {"on_each_member's_sign": {"agree": 7, "disagree": 0}, "on_each_pair's_order": {"agree": 19, "disagree": 0, "too_close_to_tell": 2}, "mean_difference": 0.151, "mean_absolute_difference_as_percent_of_the_mean_size": 10.1, "mean_absolute_difference_in_changes_between_members_as_percent_of_their_mean_size": 13.7}}}, {"quantity": "activation energy in the easiest direction less the perfect crystal's, in eV", "methods_and_checks": ["r²SCAN forms and saddles in the DFT code, from a learned potential's search, with the other methods as single points on those structures, scaled to their own lattices. They're at 0 K, with one defect in a small periodic cell. Each activation energy counts from the lowest state in its own cell, so a boundary that binds the mover can have a higher one than the crystal and still carry more. H, B, C, N and O were made to travel only as interstitials. This sort missed its lab check, of activation energies in metals. Differences between guests in one metal were off by 0.41 eV, or 148% of their measured size. Differences between metals' self-diffusion were off by 0.50 eV, or 54% of their measured size. Most guests' measurements are of the triple product, which includes segregation, and were compared with the route's top over the guest in the perfect crystal. The median of three of our higher-energy boundaries stood for a polycrystal. Each was taken in its easiest direction, though a real polycrystal needs the harder ones too."], "members": [{"member": "Cu (fcc)", "r²SCAN": -0.44, "PBEsol": -0.73, "RPBE": -0.31}, {"member": "Mo (bcc)", "r²SCAN": -1.89, "PBEsol": -2.18, "RPBE": -1.92}, {"member": "Rh (fcc)", "note": "For Cl as an interstitial, or on a site beside an interstitial Rh atom, at the boundary: its highest hop along [001] moves 5 atoms at once, by 7.3 Å in all, in a cell only 9.7 Å wide, so its barrier may depend on that width.", "r²SCAN": -1.4, "PBEsol": -1.81, "RPBE": -1.36}, {"member": "Ag (fcc)", "r²SCAN": -0.52, "PBEsol": -0.74, "RPBE": -0.31}, {"member": "W (bcc)", "r²SCAN": -2.5, "PBEsol": -2.73, "RPBE": -2.43}, {"member": "Ir (fcc)", "r²SCAN": -1.02, "PBEsol": -1.41, "RPBE": -1.0}, {"member": "Au (fcc)", "note": "For Cl in place of Au, with one Au vacancy, at the boundary: in this narrow cell it can travel through its periodic image, by a closed row of displaced atoms or by leaving a part of itself behind, which is no lone defect's route. Such forms, and the hops whose proposed paths do so, were set aside. For Cl in place of Au, with one Au vacancy, at the boundary: at its highest point along [001] the two sides have sheared by 0.4 Å, which one defect couldn't do to a wide boundary, so that barrier may depend on the cell's width. For Cl in place of Au, with one Au vacancy, at the boundary: its highest hop along [001] moves 3 atoms at once, by 6.9 Å in all, in a cell only 7.7 Å wide, so its barrier may depend on that width.", "r²SCAN": 0.01, "PBEsol": -0.03, "RPBE": -0.07}], "agreement": {"margin": 0.05, "all methods": {"on_each_member's_sign": {"agree": 6, "disagree": 0, "too_close_to_tell": 1}, "on_each_pair's_order": {"agree": 20, "disagree": 0, "too_close_to_tell": 1}}, "PBEsol against r²SCAN": {"on_each_member's_sign": {"agree": 6, "disagree": 0, "too_close_to_tell": 1}, "on_each_pair's_order": {"agree": 20, "disagree": 0, "too_close_to_tell": 1}, "mean_difference": -0.267, "mean_absolute_difference_as_percent_of_the_mean_size": 24.0, "mean_absolute_difference_in_changes_between_members_as_percent_of_their_mean_size": 13.4}, "RPBE against r²SCAN": {"on_each_member's_sign": {"agree": 6, "disagree": 0, "too_close_to_tell": 1}, "on_each_pair's_order": {"agree": 20, "disagree": 0, "too_close_to_tell": 1}, "mean_difference": 0.0514, "mean_absolute_difference_as_percent_of_the_mean_size": 7.5, "mean_absolute_difference_in_changes_between_members_as_percent_of_their_mean_size": 11.0}}}, {"quantity": "activation energy of that mover's dilute flux in the easiest direction less the perfect crystal's, in eV (with the segregation energy counted)", "methods_and_checks": ["r²SCAN forms and saddles in the DFT code, from a learned potential's search, with the other methods as single points on those structures, scaled to their own lattices. They're at 0 K, with one defect in a small periodic cell. Each activation energy counts from the lowest state in its own cell, so a boundary that binds the mover can have a higher one than the crystal and still carry more. H, B, C, N and O were made to travel only as interstitials. This sort missed its lab check, of activation energies in metals. Differences between guests in one metal were off by 0.41 eV, or 148% of their measured size. Differences between metals' self-diffusion were off by 0.50 eV, or 54% of their measured size. Most guests' measurements are of the triple product, which includes segregation, and were compared with the route's top over the guest in the perfect crystal. The median of three of our higher-energy boundaries stood for a polycrystal. Each was taken in its easiest direction, though a real polycrystal needs the harder ones too."], "members": [{"member": "Cu (fcc)", "r²SCAN": -1.76, "PBEsol": -1.83, "RPBE": -1.47}, {"member": "Mo (bcc)", "r²SCAN": -3.69, "PBEsol": -3.73, "RPBE": -3.47}, {"member": "Rh (fcc)", "note": "For Cl as an interstitial, or on a site beside an interstitial Rh atom, at the boundary: its highest hop along [001] moves 5 atoms at once, by 7.3 Å in all, in a cell only 9.7 Å wide, so its barrier may depend on that width.", "r²SCAN": -3.0, "PBEsol": -3.34, "RPBE": -2.81}, {"member": "Ag (fcc)", "r²SCAN": -1.17, "PBEsol": -1.41, "RPBE": -0.93}, {"member": "W (bcc)", "r²SCAN": -4.83, "PBEsol": -4.76, "RPBE": -4.49}, {"member": "Ir (fcc)", "r²SCAN": -3.14, "PBEsol": -3.54, "RPBE": -3.03}, {"member": "Au (fcc)", "note": "For Cl in place of Au, with one Au vacancy, at the boundary: in this narrow cell it can travel through its periodic image, by a closed row of displaced atoms or by leaving a part of itself behind, which is no lone defect's route. Such forms, and the hops whose proposed paths do so, were set aside. For Cl in place of Au, with one Au vacancy, at the boundary: at its highest point along [001] the two sides have sheared by 0.4 Å, which one defect couldn't do to a wide boundary, so that barrier may depend on the cell's width. For Cl in place of Au, with one Au vacancy, at the boundary: its highest hop along [001] moves 3 atoms at once, by 6.9 Å in all, in a cell only 7.7 Å wide, so its barrier may depend on that width.", "r²SCAN": -0.68, "PBEsol": -0.96, "RPBE": -0.65}], "agreement": {"margin": 0.05, "all methods": {"on_each_member's_sign": {"agree": 7, "disagree": 0}, "on_each_pair's_order": {"agree": 21, "disagree": 0}}, "PBEsol against r²SCAN": {"on_each_member's_sign": {"agree": 7, "disagree": 0}, "on_each_pair's_order": {"agree": 21, "disagree": 0}, "mean_difference": -0.186, "mean_absolute_difference_as_percent_of_the_mean_size": 7.9, "mean_absolute_difference_in_changes_between_members_as_percent_of_their_mean_size": 11.8}, "RPBE against r²SCAN": {"on_each_member's_sign": {"agree": 7, "disagree": 0}, "on_each_pair's_order": {"agree": 21, "disagree": 0}, "mean_difference": 0.203, "mean_absolute_difference_as_percent_of_the_mean_size": 7.8, "mean_absolute_difference_in_changes_between_members_as_percent_of_their_mean_size": 7.1}}}]}